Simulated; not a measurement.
{"formula": "KSb(CO3)2", "space_group": "C2/c", "property": "band gap", "method": {"name": "HSE06, without phonons or spin–orbit coupling, but for the values that name the coupling", "program": "dft", "known_error": "In our tests on crystals other than halides to which it gave 4 to 6 eV, HSE06 missed 14 measured band gaps by 0.4 eV on average, nearly always too narrow, and 28 edges of absorption by as much, either way."}, "notes": ["The change that spin–orbit coupling makes to the gap is from HSE06 made self-consistent with it.", "Coordinates of k are in the reciprocal axes of the conventional cell."], "structure": {"cell": {"a": 9.124, "b": 10.011, "c": 7.429, "beta": 117.24}, "sites": [["K", "4e", 0, 0.1402, 0.25], ["Sb", "4e", 0, 0.5736, 0.25], ["C", "8f", 0.2207, 0.3903, 0.2958], ["O", "8f", 0.0742, 0.4073, 0.1324], ["O", "8f", 0.1937, 0.2095, 0.6785], ["O", "8f", 0.2462, 0.0114, 0.5763]], "relaxed_in": "r²SCAN", "starting_structure": "a guess, made by putting other elements into a known structure and scaling its cell"}, "values": {"band_gap_eV": 5.82, "gap_type": "indirect", "valence_top_at": "zone-boundary point k = (1, 0, −0.5)", "conduction_bottom_at": "zone-boundary point k = (0, 1, 0)", "least_direct_gap_eV": 5.87, "least_direct_gap_at": "zone-boundary point k = (0, 1, 0)", "band_gap_with_spin_orbit_eV": 5.75, "least_direct_gap_with_spin_orbit_eV": 5.79}, "ground_state": {"method": "r²SCAN", "program": "dft", "energy_above_hull_meV_per_atom": 28, "band_gap_eV": 4.89, "band_gap_with_spin_orbit_eV": 4.82, "magnetic_order": "none"}, "run_times": {"this_property": ["HSE06 single point with band energies, 2 runs (20 atoms): 11 s (12 k-points, bands at 1 k-point) and 36 s (3×3×3 k-mesh, bands at 6 k-points) on 16 vCPUs (Intel Xeon).", "HSE06+SOC single point with band energies (20 atoms, 12 k-points, bands at 1 k-point): 86 s on 16 vCPUs (Intel Xeon).", "Together these used 35 vCPU-minutes."]}}